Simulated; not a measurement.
{"series": "Local modes of Sn_In–O_i(+1) across hosts", "what_changes": "the host", "about": "These values are gathered from the members' own records, and the series may have further members that aren't given here. A pair of members is compared in the methods that have both. The methods disagree on it if two put it in opposite orders, each by more than any stated margin, and it's otherwise too close to tell if one is within that margin. Signs are counted likewise. A percentage is null where the mean size is within the margin. Agreement between methods doesn't show that they're right.", "quantities": [{"quantity": "the harmonic wavenumber of the highest local vibrational mode of the defect's light atoms and their neighbours, in cm⁻¹", "methods_and_checks": ["Plane-wave PAW DFT in VASP, by finite displacements, in cells of 64 to 224 sites. Each method relaxes the defect itself, on one fixed lattice. A mode counts as local only outside the host's phonon bands, so a defect with none may still vibrate faster than one whose mode lies in a gap between them. Another method's value is for the mode that is highest in r²SCAN, though it may not be that method's own highest. It's r²SCAN's value times their ratio, which may be from a smaller cell or fewer k-points. A small v is a vacancy. For modes of heavier atoms, r²SCAN passed a check against 45 measured lines in semiconductors, with none in an oxide. It found no mode for one. Its harmonic values of the rest were 2.0% off on average and 9% at worst, and its changes between defects in one host were 8% off, with the right sign in 269 of the 270 that were over 3%. HSE06 was about 2% off, and PBEsol and RPBE 3 to 4% too low."], "members": [{"member": "bixbyite In₂O₃", "note": "In r²SCAN it lies 48% above the host's phonon bands. The light atom with the largest share is O (51%), which is nearest to O at 1.48 Å and Sn at 2.02 Å.", "r²SCAN": 931.0, "HSE06": 1018.0, "PBEsol": 920.0, "RPBE": 895.0}, {"member": "crystalline InGaZnO₄, with Ga and Zn ordered in rows", "note": "In r²SCAN it lies 43% above the host's phonon bands. The light atom with the largest share is O (45%), which is nearest to O at 1.44 Å and Ga at 1.90 Å. Its form may be metastable in r²SCAN.", "r²SCAN": 999.0, "HSE06": 1089.0, "PBEsol": 980.0, "RPBE": 962.0}], "agreement": {"margin": 10.0, "all methods": {"on_each_member's_sign": {"agree": 2, "disagree": 0}, "on_each_pair's_order": {"agree": 1, "disagree": 0}}, "HSE06 against r²SCAN": {"on_each_member's_sign": {"agree": 2, "disagree": 0}, "on_each_pair's_order": {"agree": 1, "disagree": 0}, "mean_difference": 88.5, "mean_absolute_difference_as_percent_of_the_mean_size": 9.2, "mean_absolute_difference_in_changes_between_members_as_percent_of_their_mean_size": 4.4}, "PBEsol against r²SCAN": {"on_each_member's_sign": {"agree": 2, "disagree": 0}, "on_each_pair's_order": {"agree": 1, "disagree": 0}, "mean_difference": -15.0, "mean_absolute_difference_as_percent_of_the_mean_size": 1.6, "mean_absolute_difference_in_changes_between_members_as_percent_of_their_mean_size": 11.8}, "RPBE against r²SCAN": {"on_each_member's_sign": {"agree": 2, "disagree": 0}, "on_each_pair's_order": {"agree": 1, "disagree": 0}, "mean_difference": -36.5, "mean_absolute_difference_as_percent_of_the_mean_size": 3.8, "mean_absolute_difference_in_changes_between_members_as_percent_of_their_mean_size": 1.5}}}]}